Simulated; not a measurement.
{"formula": "ScMnGa2", "space_group": "Cmcm", "property": "Bader charges", "method": {"name": "r²SCAN, with Bader's analysis of the density", "program": "our DFT code", "known_error": "In our tests on over 100 crystals, our DFT code's and VASP's mean charges of an element differed by 0.01 e in the median, and by about 0.3 e at most, in perchlorates, where our DFT code's match a calculation with all the electrons."}, "notes": ["A Bader charge is not an oxidation state: in a salt it's usually smaller, and in an alloy it also counts how the atoms share the space.", "Our own script averages the atoms' charges, and gives any maximum of the density on a bond between two like atoms of a non-metal or metalloid to those atoms.", "Electrons between the atoms, as in an electride, count as an atom's unless the density has a maximum there.", "The remaining notes are on the crystal's structure and ground state.", "r²SCAN can give a metal moments that are too large, or that the real one lacks, and can choose the wrong order."], "values": {"mean_charges_e": {"Sc": 1.51, "Mn": 0.03, "Ga": -0.77}, "mean_basin_volumes_Å3": {"Sc": 11.9, "Mn": 15.6, "Ga": 20.1}}, "structure": {"cell": {"a": 4.193, "b": 10.255, "c": 6.29}, "sites": [["Sc", "4c", 0, 0.0748, 0.25], ["Mn", "4c", 0, 0.7919, 0.25], ["Ga", "8f", 0, 0.3759, 0.0507]], "relaxed_in": "r²SCAN", "starting_structure": "a guess, made by putting other elements into another crystal's structure, and relaxing or resizing it with learned potentials"}, "ground_state": {"method": "r²SCAN", "program": "our DFT code", "energy_above_hull_meV_per_atom": 3, "magnetic_order": "ferromagnetic"}, "run_times": {"this_property": ["Our DFT code, r²SCAN single point with Bader charges (8 atoms, 672 k-points, spin-polarised): 31 s on 16 vCPUs (AMD EPYC)."]}}